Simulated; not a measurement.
{"material": "I4/m Nb₅Te₄(100) on Pnma Sr₃SiO(100)", "family": "metals on semiconductors and insulators", "design": {"substrate": "Sr3SiO", "film": "Nb5Te4", "fit": 1}, "method": "One abrupt interface between two stoichiometric slabs in vacuum, at 0 K, with the film strained to the substrate. Indices are on the axes of each space group's standard setting. Each crystal was relaxed beforehand in r²SCAN+rVV10 in VASP. The learned potential PET-MAD ranked its faces and endings, and with D3 chose the arrangement, and but for magnetic metals and some other magnets set the film's thinning and inner displacements and each slab's far face, which DFT holds as they are. r²SCAN+rVV10 in our DFT code (PAW, 480 eV, dipole correction) relaxed up to 6 Å on each side of the interface, and the same atoms of each slab alone, for up to three pairs of endings. The values are those of the pair with the highest work of separation less the cost of its two cuts, which is the potential's less what the bare slabs gain in DFT. Band edges are those of the unstrained bulk crystals in HSE06, plus any spin–orbit shift from r²SCAN in VASP, lined up by the atoms' potentials in each slab's middle, and followed to the interface along any field there.", "check_against_measurements": {"summary": "The barriers were compared with published measurements on 249 pairs, whatever face was measured and with a pair's two barriers related by its measured gap, and were 0.45 eV off for electrons and 0.53 for holes (root mean square), with the largest misses on wide gaps. Their differences between two substrates under one metal beat predicting none, though for electrons only narrowly without the gaps of over 5 eV, but those between two metals on one substrate didn't: they were 0.44 eV off against 0.38, though 70% of those measured at 0.2 eV or more had the right sign. The works were compared with those of 62 pairs, mostly from liquid drops on ceramics or glass and then raised by 28% (the median by which the solid metals' calculated surface energies exceed their liquids' measured surface tensions), and were 0.76 J/m² too high on average, most of all on nitrides, SiC and diamond, and their differences were worse than predicting none (1.04 against 0.54 J/m²). The dipole is unchecked. Where two metals' barriers were calculated to differ by 0.65 eV or more, the measured difference was typically a third of that, so a ranking of metals is the calculation's, and may not hold in real contacts. The 25 electron barriers that were calculated at 0.6 eV or less, with 1.5 eV or more for holes, were 0.5 eV too low on average. About a fifth of the library was added after this comparison: most of its magnets, ordered alloys and semimetals, every crystal of over 24 atoms, and those with Pr, Nd or a noble gas. Eleven electron barriers with those metals, seven of them Cr's, were then 0.77 eV off, or 0.43 without Cr on BN, which was 2.2 eV too low. Three more were stopped unfinished.", "properties": {"electron barrier": {"bar": "missed, with an error in a change of substrate of 0.63 eV, against a bar of 0.40 and 1.31 for predicting no change", "least_change_taken_as_resolved": "0.65 eV"}, "hole barrier": {"bar": "missed, with an error in a change of substrate of 0.80 eV, against a bar of 0.40 and 1.71 for predicting no change", "least_change_taken_as_resolved": "0.8 eV"}}, "failed": {"a barrier's change between two metals on one substrate": "an error of 0.44 eV, against a bar of 0.40 and 0.38 for predicting no change", "work of separation": "an error in a change of 1.04 J/m², against a bar of 0.45 and 0.54 for predicting no change"}}, "known_limit": "Against measurements of liquid metals on crystals with a gap, this method's works of separation did worse than predicting no change. They are those of ideal, clean faces, and can be many times the measured ones, above all on diamond, SiC and nitrides.", "warnings": ["Nothing tests how far the two crystals would react in time, or whether this interface could be grown. Other faces, endings or oxygen contents can give very different values."], "caution": "Some of these results are doubtful; see the notes after them.", "substrate": {"formula": "Sr3SiO", "space_group": "Pnma", "lattice_lengths_A": [7.107, 10.057, 7.12], "face": "(100)", "cells_in_the_ending": 1, "outer_planes_before_relaxing": "Sr₂, Sr₂Si₂O₂ at 1.6 Å", "on_the_relaxed_bare_face": "each element's outermost atom lies at a depth of 0.0 Å for Sr, 1.3 Å for O and 1.5 Å for Si", "hse06_gap_eV": 0.68, "r2scan_rvv10_gap_without_spin_orbit_coupling_eV": 0.47, "spin_orbit_coupling_included": true, "bare_ionisation_energy_eV": 2.05, "bare_electron_affinity_eV": 1.37}, "film": {"formula": "Nb5Te4", "space_group": "I4/m", "lattice_lengths_A": [10.336, 10.336, 3.685], "face": "(100)", "cells_in_the_ending": 1, "outer_planes_before_relaxing": "Te, Nb at 1.0 Å, Nb at 1.7 Å, Te at 2.3 Å", "on_the_relaxed_bare_face": "each element's outermost atom lies at a depth of 0.0 Å for Te and 1.6 Å for Nb", "note": "The lattice lengths are the unstrained crystal's, and the bare levels the strained film's.", "bare_work_function_eV": 4.06}, "fit": "2 cells of Nb₅Te₄(100) on 1 of Sr₃SiO(100), with [001] along [001], in 71.6 Å² and 124 atoms; the film is strained by −2.7% and −3.4% in the plane and +3.5% along its normal", "values": {"electron_barrier_eV": 0.75, "hole_barrier_eV": -0.06, "work_of_separation_J_per_m2": 0.54, "shortest_distance_across_A": 3.4, "interface_dipole_eV": 1.95}, "standard_errors": {"electron_barrier_eV": 0.2, "hole_barrier_eV": 0.2, "interface_dipole_eV": 0.2}, "definitions": {"electron_barrier_eV": "The substrate's conduction edge less the Fermi level.", "hole_barrier_eV": "The Fermi level less the substrate's valence edge.", "work_of_separation_J_per_m2": "The energy to part the interface into two relaxed slabs, with the film still strained.", "shortest_distance_across_A": "The shortest distance between an atom of the substrate and one of the film.", "interface_dipole_eV": "How far joining raises the film's levels against the substrate's, from where a common vacuum level puts them.", "standard_errors": "Rough allowances for tied endings, a field in a slab, charge in r²SCAN's bands or a semimetal's gap on the k-mesh. They aren't statistical, and leave out the method's own error."}, "search": ["the learned potential PET-MAD, with D3's dispersion, relaxed 32 placings, and has a work of separation of 0.63 J/m² for this one", "Sr₃SiO ends, before relaxing and in one cell of its face, in Sr₂, Sr₂Si₂O₂ at 1.6 Å", "Nb₅Te₄ ends, before relaxing and in one cell of its face, in Te, Nb at 1.0 Å, Nb at 1.7 Å, Te at 2.3 Å"], "other_endings": [], "bonding": "shortest distance across 3.40 Å (Te–Sr, the film's atom first); contacts within 1.17 times their covalent radii and 0.7 Å of both atoms' shortest: Te–Sr 8.4 per nm² at 3.40–3.71 Å, Nb–Sr 1.4 per nm² at 3.58 Å", "structure": {"cell_A": [[7.12, 0.0, 0.0], [0.0, 10.057, 0.0], [0.0, 0.0, 57.6]], "symbols": "Sr Sr Si Sr O O Sr Si Sr Sr Sr Sr Si Sr O O Sr Si Sr Sr Sr Sr Si Sr O O Sr Si Sr Sr Sr Sr Si Sr O O Sr Si Sr Sr Sr Sr Si Sr O O Sr Si Sr Sr Sr Sr Si Sr O O Sr Si Sr Sr Sr Sr Si Sr O O Sr Si Sr Sr Te Nb Nb Te Nb Te Nb Nb Te Te Nb Nb Te Nb Te Nb Nb Te Te Nb Nb Te Nb Te Nb Nb Te Te Nb Nb Te Nb Te Nb Nb Te Te Nb Nb Te Nb Te Nb Nb Te Te Nb Nb Te Nb Te Nb Nb Te", "substrate_atoms": 70, "positions_from_the_learned_potential_A": [[1.29, 0.06, 7.0], [1.29, 4.97, 7.0], [0.22, 7.54, 8.43], [3.93, 2.52, 8.07], [3.38, 0.05, 8.29], [3.38, 4.97, 8.29], [3.5, 7.54, 8.32], [0.12, 2.51, 8.55], [5.57, 9.89, 9.74], [5.58, 5.19, 9.74], [2.04, 0.25, 10.35], [2.04, 4.78, 10.35], [3.63, 7.54, 11.7], [6.74, 2.51, 11.83], [7.11, 0.01, 11.85], [7.11, 5.01, 11.85], [0.33, 7.54, 11.82], [3.57, 2.52, 12.01], [5.16, 9.77, 13.42], [5.16, 5.32, 13.42], [1.6, 0.29, 13.78], [1.6, 4.74, 13.78], [7.1, 7.54, 15.26], [3.96, 2.51, 15.33], [3.56, 0.0, 15.38], [3.56, 5.03, 15.38], [3.16, 7.54, 15.42], [0.02, 2.51, 15.49], [5.52, 9.77, 16.98], [5.52, 5.32, 16.98], [1.96, 0.29, 17.33], [1.96, 4.74, 17.33], [3.58, 7.54, 18.81], [6.72, 2.51, 18.89], [0.0, 0.0, 18.93], [0.0, 5.03, 18.93], [0.4, 7.54, 18.98], [3.54, 2.51, 19.05], [5.16, 9.77, 20.53], [5.16, 5.32, 20.53], [1.6, 0.29, 20.88], [1.6, 4.74, 20.88], [7.1, 7.54, 22.37], [3.96, 2.51, 22.44], [3.56, 0.0, 22.48], [3.56, 5.03, 22.48], [3.16, 7.54, 22.53], [0.02, 2.51, 22.6], [5.52, 9.77, 24.08], [5.52, 5.32, 24.08], [1.96, 0.29, 24.44], [1.96, 4.74, 24.44], [3.56, 7.54, 25.75], [6.78, 2.51, 26.12], [0.01, 10.04, 25.99], [0.02, 5.04, 26.0], [0.42, 7.55, 26.01], [3.52, 2.52, 26.1], [5.08, 9.7, 27.57], [5.08, 5.39, 27.56], [1.56, 0.13, 28.18], [1.56, 4.87, 28.15], [7.03, 7.55, 29.17], [3.69, 2.53, 29.51], [3.72, 9.97, 29.6], [3.73, 5.08, 29.57], [3.06, 7.5, 30.12], [6.91, 2.49, 29.44], [5.81, 9.94, 30.96], [5.91, 5.13, 30.92], [1.26, 8.86, 50.6], [6.59, 7.18, 49.01], [6.6, 9.66, 48.44], [1.25, 5.2, 47.89], [1.26, 8.01, 46.95], [1.25, 0.9, 46.61], [6.59, 6.1, 45.86], [6.6, 9.35, 45.08], [6.59, 3.57, 44.84], [1.25, 7.41, 44.09], [1.25, 1.7, 43.83], [4.81, 4.83, 43.04], [6.59, 0.03, 42.4], [6.59, 2.98, 41.78], [6.59, 5.92, 41.16], [1.25, 1.12, 40.52], [4.81, 4.25, 39.74], [1.25, 8.63, 39.46], [6.59, 2.39, 38.73], [6.63, 6.65, 38.48], [6.48, 9.91, 37.73], [1.25, 5.01, 36.89], [4.82, 7.99, 36.59], [4.82, 0.68, 35.51], [6.49, 6.32, 35.14], [6.8, 8.83, 34.59], [4.8, 7.44, 33.04], [4.82, 8.86, 50.6], [3.03, 7.18, 49.01], [3.04, 9.66, 48.44], [4.81, 5.2, 47.89], [4.82, 8.01, 46.95], [4.81, 0.9, 46.61], [3.03, 6.1, 45.86], [3.04, 9.35, 45.08], [3.03, 3.57, 44.84], [4.81, 7.41, 44.09], [4.81, 1.7, 43.83], [1.25, 4.83, 43.04], [3.03, 0.03, 42.4], [3.03, 2.98, 41.78], [3.03, 5.92, 41.16], [4.81, 1.12, 40.52], [1.25, 4.25, 39.74], [4.81, 8.54, 39.53], [3.04, 2.38, 38.73], [3.0, 6.66, 38.48], [3.14, 9.91, 37.72], [4.81, 5.03, 37.01], [1.24, 7.97, 36.64], [1.25, 0.83, 35.82], [3.13, 6.32, 35.15], [2.82, 8.83, 34.58], [1.25, 6.86, 33.04]], "relaxed_positions_A": [[1.29, 0.06, 7.0], [1.29, 4.97, 7.0], [0.22, 7.54, 8.43], [3.93, 2.52, 8.07], [3.38, 0.05, 8.29], [3.38, 4.97, 8.29], [3.5, 7.54, 8.32], [0.12, 2.51, 8.55], [5.57, 9.89, 9.74], [5.58, 5.19, 9.74], [2.04, 0.25, 10.35], [2.04, 4.78, 10.35], [3.63, 7.54, 11.7], [6.74, 2.51, 11.83], [7.11, 0.01, 11.85], [7.11, 5.01, 11.85], [0.33, 7.54, 11.82], [3.57, 2.52, 12.01], [5.16, 9.77, 13.42], [5.16, 5.32, 13.42], [1.6, 0.29, 13.78], [1.6, 4.74, 13.78], [7.1, 7.54, 15.26], [3.96, 2.51, 15.33], [3.56, 0.0, 15.38], [3.56, 5.03, 15.38], [3.16, 7.54, 15.42], [0.02, 2.51, 15.49], [5.52, 9.77, 16.98], [5.52, 5.32, 16.98], [1.96, 0.29, 17.33], [1.96, 4.74, 17.33], [3.58, 7.54, 18.81], [6.72, 2.51, 18.89], [0.0, 0.0, 18.93], [0.0, 5.03, 18.93], [0.4, 7.54, 18.98], [3.54, 2.51, 19.05], [5.16, 9.77, 20.53], [5.16, 5.32, 20.53], [1.6, 0.29, 20.88], [1.6, 4.74, 20.88], [7.1, 7.54, 22.37], [3.96, 2.51, 22.44], [3.56, 0.0, 22.48], [3.56, 5.03, 22.48], [3.16, 7.54, 22.53], [0.02, 2.51, 22.6], [5.52, 9.77, 24.08], [5.52, 5.32, 24.08], [1.96, 0.29, 24.44], [1.96, 4.74, 24.44], [3.56, 7.54, 25.89], [6.82, 2.52, 26.05], [0.02, 10.05, 26.0], [0.02, 5.04, 26.0], [0.35, 7.54, 26.0], [3.5, 2.52, 26.14], [5.09, 9.87, 27.56], [5.1, 5.22, 27.57], [1.57, 0.14, 28.1], [1.58, 4.9, 28.1], [6.91, 7.55, 29.2], [3.54, 2.52, 29.6], [3.7, 10.03, 29.54], [3.72, 5.07, 29.57], [3.22, 7.55, 29.83], [6.85, 2.54, 29.37], [5.79, 10.01, 30.93], [5.8, 5.11, 30.98], [0.94, 9.3, 50.35], [6.28, 7.63, 48.75], [6.28, 10.1, 48.19], [0.94, 5.65, 47.64], [0.94, 8.45, 46.7], [0.94, 1.35, 46.36], [6.28, 6.54, 45.61], [6.28, 9.79, 44.83], [6.28, 4.01, 44.59], [0.94, 7.85, 43.84], [0.94, 2.14, 43.57], [4.5, 5.27, 42.78], [6.28, 0.47, 42.15], [6.28, 3.42, 41.53], [6.28, 6.37, 40.91], [0.94, 1.56, 40.27], [4.5, 4.7, 39.48], [0.94, 9.06, 39.22], [6.27, 2.82, 38.48], [6.2, 7.12, 38.23], [6.21, 10.36, 37.47], [0.94, 5.47, 36.8], [4.5, 8.39, 36.27], [4.51, 1.12, 35.25], [6.44, 6.75, 34.9], [6.49, 9.24, 34.35], [4.49, 7.59, 32.97], [4.5, 9.3, 50.35], [2.72, 7.63, 48.75], [2.72, 10.1, 48.19], [4.5, 5.65, 47.64], [4.5, 8.45, 46.7], [4.5, 1.35, 46.36], [2.72, 6.54, 45.61], [2.72, 9.79, 44.83], [2.72, 4.01, 44.59], [4.5, 7.85, 43.84], [4.5, 2.14, 43.57], [0.94, 5.27, 42.78], [2.72, 0.47, 42.15], [2.72, 3.42, 41.53], [2.72, 6.37, 40.91], [4.5, 1.56, 40.27], [0.94, 4.7, 39.48], [4.5, 9.06, 39.27], [2.73, 2.81, 38.48], [2.8, 7.12, 38.22], [2.8, 10.35, 37.46], [4.5, 5.44, 36.64], [0.94, 8.43, 36.39], [0.95, 1.28, 35.51], [2.56, 6.78, 34.92], [2.53, 9.25, 34.34], [0.92, 7.56, 32.58]], "largest_force_eV_per_A": 0.051}, "notes_on_the_results": {"warnings": ["The Fermi level has reached r²SCAN's own valence band, whose carriers hold it back, so the barriers are less sure. The edges are read just behind the relaxed atoms.", "A negative barrier's size isn't reliable, since the edges were corrected after the charge had settled, and the k-mesh misses the band's extremum. It means that there is little or no barrier, and that the other is about the gap."]}, "run_times": ["structure search with the learned potential PET-MAD and D3 (124 atoms): 195 s on 16 vCPUs (AMD EPYC).", "r²SCAN+rVV10 potentials and edges of a bulk crystal in our DFT code (20 atoms): 8 s on 16 vCPUs (AMD EPYC).", "HSE06 band edges of a bulk crystal in our DFT code (20 atoms): 11 s on 60 vCPUs (AMD EPYC).", "r²SCAN+rVV10 relaxation of a slab in our DFT code, 3 runs (54 to 124 atoms): 76 to 1,307 s each on 16 vCPUs (AMD EPYC, Intel Xeon).", "r²SCAN+rVV10 single point of a slab in our DFT code (124 atoms): 288 s on 60 vCPUs (AMD EPYC).", "r²SCAN+rVV10 single point of a slab in our DFT code, 2 runs (54 to 70 atoms): 102 to 103 s each on 16 vCPUs (AMD EPYC)."]}